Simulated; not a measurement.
{"reaction": "MoO2Cl2 + SiH2Cl2 → MoH(O)2Cl + SiHCl3", "what": "Exchange of ligands in the gas: Cl on Mo changes places with H on the Si of SiH2Cl2.", "about": "One reaction of two uncharged molecules in the gas. The first is a precursor for atomic layer or chemical vapour deposition, a fragment of one or the product of its earlier exchanges, and the other a co-reactant, etchant, by-product or radical that it may meet. Such reactions run where doses overlap, and are only analogues of those on a surface. The reaction was listed by rule, so the same pair may react faster in another way, and its molecules may never have been made. Each is taken as a monomer, though some, such as BH3 and many of Al's, dimerise. Formulas show which atoms are joined, and no multiple bonds.", "method": {"program": "PySCF 2.15.1, in Gaussian basis sets with density fitting. Elements beyond Kr have scalar-relativistic core potentials, and lighter ones no relativity.", "search": "The learned potential OrbMol-v2 searched each molecule's shapes, conformers and spins. It sought the path from random guesses with the bonds half made, and by drawing the free molecules together, and followed each saddle down on both sides. Isomers of one complex are taken to interconvert freely.", "structures": "The lowest few forms of each molecule and the lowest path's saddles were relaxed in ωB97X-D3(BJ), in def2-TZVP with def2-SVP on C and H. So were that path's intermediates, and the reactants' complex and the deepest one where the potential binds them by over 34 kJ/mol, in one whole spin. That functional also gave the harmonic vibrations (by finite differences), the dipoles, the Mayer bond orders and the Hirshfeld charges, whose free atoms are spherical, spin-restricted Hartree–Fock ones.", "energies": "Single points on those structures in def2-TZVPD, with no counterpoise correction. ωB97M-V is the main method, and each molecule has the spin that is lowest in it. Open shells are unrestricted, and so is a singlet saddle, pair's complex or molecule with a partly filled d shell, where ωB97X-D3(BJ) finds that lower. Those states were tested for stability only in that functional, from which the others start. The d⁰ molecules of Cr, Ru and Os were tested too, unless a doubt says otherwise, but are taken as open shells only where all four functionals prefer that by 8 kJ/mol or more, since exact exchange favours it. Other singlet molecules are restricted and untested. r²SCAN has no exact exchange, and usually puts barriers too low. Spin–orbit coupling is left out, but for the levels of free O, OH and halogen atoms, which are from separate first-order PBE0 runs in our DFT code.", "CCSD(T)": "On restricted Hartree–Fock orbitals with a frozen core, in def2-TZVPP, plus MP2's change on going to def2-QZVPP. It isn't extrapolated to a complete basis. Transition metals' outer s and p shells, and the d shells of Ga to Br and In to I, are correlated in these valence bases with no counterpoise correction, which overbinds their saddles and complexes (by up to 26 kJ/mol, or 39%, in a few tests in MP2).", "thermal_terms": "Ideal gases at 1 bar, of rigid rotors with unscaled harmonic vibrations, each in one conformer. The entropy of modes under about 100 cm⁻¹ is damped by Grimme's formula. All the methods share these terms.", "rates": "Transition-state theory from the free reactants over each saddle, with Eckart's tunnelling. That is in series with their meeting, as hard spheres 5 Å across, and with the products' parting, by detailed balance with such a meeting (or for a single product, with its falling apart at kT/h). They're forward rates, in the limit of high pressure, with any complex in a steady state. An error of 10 kJ/mol changes one eightfold at 300 °C. The shared entropies' error can be tenfold too, and isn't in the spread."}, "known_errors": ["Against measurements on small molecules, ωB97M-V missed three of our five marks. Its reaction enthalpies are off by 7 kJ/mol on average (8%) in 27 cases with no transition metal, which passed, and by 20 (24%) in 14 with one, which missed. Its 16 rates of abstraction are off threefold on average, which passed. Its 12 other rates are off twentyfold, and their changes between like cases by 106%, which missed. The worst are its only two of transition metals: Ti(NMe2)4 with NH3 is ten million times too slow, for no known reason, and Fe(CO)4 with H2, which changes spin, 20,000 times too fast. Its 20 activation energies are off by 7 kJ/mol (42%), which missed. In that order CCSD(T), which lacks that Ti case, is off by 6%, 16%, elevenfold, eightfold and 21%. Four more cases have no calculated rate. Nearly all the rates are of silanes and germanes, and none is of Mo, W, Ru, Rh or Ir, nor of an exchange between centres, a silylation, an addition to an oxo or a transfer of O.", "In 47 random cases with a rate, most of them small, a separate search from other random starts gave one over ten times higher in 1 (2%), by 300,000 times, and over ten times lower in 2.", "DFT refines only the potential's lowest saddle for a stage, unless that fails. "], "molecules": {"MoO2Cl2": {"spin": "singlet", "reacting_bonds": ["Mo–Cl 2.24 Å, order 1.00"], "charges_e": ["Mo +0.89"], "dipole_D": 1.02, "symmetry_number": 2}, "SiH2Cl2": {"spin": "singlet", "reacting_bonds": ["Si–H 1.47 Å, order 0.94"], "charges_e": ["Si +0.35"], "dipole_D": 1.23, "symmetry_number": 2}, "MoH(O)2Cl": {"spin": "singlet", "reacting_bonds": ["Mo–H 1.70 Å, order 0.93"], "charges_e": ["Mo +0.86"], "dipole_D": 1.49, "symmetry_number": 1}, "SiHCl3": {"spin": "singlet", "reacting_bonds": ["Si–Cl 2.03 Å, order 1.22"], "charges_e": ["Si +0.35"], "dipole_D": 0.83, "symmetry_number": 3}}, "reaction_enthalpy_at_298_K_kJ_mol": {"ωB97M-V": 25.5, "PW6B95-D3(BJ)": 36.5, "PBE0-D3(BJ)": 36.6, "r²SCAN-D4": 43.8, "CCSD(T)": 36.4, "range": "18.3 kJ/mol, 51% of their mean size", "signs": "agree"}, "of_which_zero_point_kJ_mol": -2.1, "reaction_entropy_at_298_K_J_mol_K": 3.8, "ωB97M-V_reaction_free_energy_at_1_bar_kJ_mol": {"100 °C": 24.0, "200 °C": 23.5, "300 °C": 23.0, "400 °C": 22.4}, "paths": [{"whole_spin": "singlet", "tries": 192, "path": "The lowest found. A lower one may exist.", "stages": [{"saddle_between": "the reactants' complex and the products' complex, by descents in DFT", "imaginary_mode_cm-1": "114i", "enthalpy_over_the_free_reactants_at_298_K_kJ_mol": {"ωB97M-V": 102.5, "PW6B95-D3(BJ)": 95.2, "PBE0-D3(BJ)": 90.7, "r²SCAN-D4": 96.7, "CCSD(T)": 99.6, "range": "11.8 kJ/mol, 12% of their mean size", "signs": "agree"}, "of_which_zero_point_kJ_mol": 4.1, "entropy_at_298_K_J_mol_K": -171.6, "parting": ["Mo–Cl 2.46 Å, order 0.60", "Si–H 1.62 Å, order 0.48"], "forming": ["Mo–H 1.82 Å, order 0.41", "Si–Cl 2.33 Å, order 0.64"], "other_bonds_between_the_two": ["Mo–Si 3.12 Å, order 0.20"], "charge_on_the_first_reactants_atoms_e": 0.02, "structure_Å": "Mo 0.00 0.00 0.00; Cl -0.77 1.31 1.69; Cl -2.27 -0.95 -0.01; O 1.27 -0.86 0.63; O 0.59 1.04 -1.15; Cl -0.07 -3.47 -2.38; Si -1.43 -2.00 -1.92; H -0.13 -1.27 -1.29; H -2.65 -2.82 -1.86; Cl -1.68 -0.62 -3.39"}]}], "rates": {"°C": [100, 200, 300, 400], "log10_rate_constant_cm3_per_molecule_and_s": {"ωB97M-V": [-29.8, -26.7, -24.7, -23.2], "PW6B95-D3(BJ)": [-28.8, -25.9, -24.0, -22.6], "PBE0-D3(BJ)": [-28.2, -25.4, -23.6, -22.3], "r²SCAN-D4": [-29.0, -26.1, -24.1, -22.8], "CCSD(T)": [-29.4, -26.4, -24.4, -23.0], "range": [1.6, 1.3, 1.1, 0.9]}, "ωB97M-V_log10_chance_per_collision": [-20.3, -17.2, -15.2, -13.8], "ωB97M-V_limited_at_300_°C_by": "a saddle", "ωB97M-V_tunnelling_factor_at_the_highest_saddle": [1.0, 1.0, 1.0, 1.0]}, "run_times": ["search over shapes, conformers and spins, with the learned potential OrbMol-v2, 4 runs (5 atoms): 13 to 24 s each on 4 vCPUs (AMD EPYC, Intel Xeon).", "ωB97X-D3(BJ) relaxations and vibrations, and single points in four functionals, in PySCF, 3 runs (5 atoms): 83 to 182 s each on 8 vCPUs (AMD EPYC, Intel Xeon).", "ωB97X-D3(BJ) relaxations and vibrations, and single points in four functionals, in PySCF (5 atoms): 66 s on 4 vCPUs (AMD EPYC).", "search for a reaction's path, with the learned potential OrbMol-v2, 2 runs (10 atoms): 223 to 364 s each on 16 vCPUs (AMD EPYC).", "ωB97X-D3(BJ) saddle search and vibrations, and single points in four functionals, in PySCF (10 atoms): 1,896 s on 16 vCPUs (AMD EPYC).", "CCSD(T) in a triple-zeta basis, and MP2 in that and a quadruple-zeta one, in PySCF (10 atoms): 2,026 s on 16 vCPUs (Intel Xeon).", "CCSD(T) in a triple-zeta basis, and MP2 in that and a quadruple-zeta one, in PySCF, 2 runs (5 atoms): 125 to 304 s each on 8 vCPUs (AMD EPYC).", "CCSD(T) in a triple-zeta basis, and MP2 in that and a quadruple-zeta one, in PySCF, 2 runs (5 atoms): 63 to 143 s each on 4 vCPUs (AMD EPYC)."]}